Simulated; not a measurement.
{"reaction": "HfI4 + B(OH)(OSiH3)2 → Hf(OB(OSiH3)2)I3 + HI", "site": "B(OH)(OSiH3)2 stands for boron's hydroxyl. The surface is silica.", "what": "Exchange. It breaks Hf–I and H–O, and makes Hf–O and H–I.", "about": "In area-selective deposition, unwanted growth often starts at a few sites or flaws of the surface that should stay bare. This is one first reaction at such a site, of a precursor, a fragment of one, an inhibitor, a co-reactant or a by-product. The second reactant is a small molecule that stands for one site of a surface, and its other groups only cap the bonds that would go on into the solid. It's free in the gas, so it lacks the solid's stiffness, crowding and neighbouring sites, and a cap that bends round and binds can set a value or a trend. Each molecule is taken as a monomer, though some dimerise, as many of Al's do. The entropies and rates are those of two free molecules, so they don't give a chance of sticking to a surface. The reaction was listed by rule, so the same pair may react faster in another way, and its molecules may never have been made. A complex may be held by a cap, and needn't be the lowest. Formulas show which atoms were joined at the start, and no multiple bonds.", "method": {"program": "PySCF 2.15.1, in Gaussian basis sets with density fitting. Elements beyond Kr have scalar-relativistic core potentials, and lighter ones no relativity.", "search": "The learned potential OrbMol-v2 searched each molecule's shapes, conformers and spins. It sought the path from random guesses with the bonds half made, and by drawing the free molecules together, and followed each saddle down on both sides. Isomers of one complex are taken to interconvert freely.", "structures": "The lowest few forms of each molecule and the lowest path's saddles were relaxed in ωB97X-D3(BJ), in def2-TZVP with def2-SVP on C and H. So were that path's intermediates, and the reactants' complex and the deepest one where the potential binds them by over 34 kJ/mol, in one whole spin. That functional also gave the harmonic vibrations (by finite differences), the dipoles, the Mayer bond orders and the Hirshfeld charges, whose free atoms are spherical, spin-restricted Hartree–Fock ones.", "energies": "Single points on those structures in def2-TZVPD, with no counterpoise correction. ωB97M-V is the main method, and each molecule has the spin that is lowest in it. Open shells are unrestricted, and so is a singlet saddle, pair's complex or molecule with a partly filled d shell, where ωB97X-D3(BJ) finds that lower. Those states were tested for stability only in that functional, from which the others start. The d⁰ molecules of Cr, Ru and Os were tested too, unless a doubt says otherwise, but are taken as open shells only where all four functionals prefer that by 8 kJ/mol or more, since exact exchange favours it. Other singlet molecules are restricted and untested. r²SCAN has no exact exchange, and usually puts barriers too low. Spin–orbit coupling is left out, but for the levels of free O, OH and halogen atoms, which are from separate first-order PBE0 runs in our DFT code.", "thermal_terms": "Ideal gases at 1 bar, of rigid rotors with unscaled harmonic vibrations, each in one conformer. The entropy of modes under about 100 cm⁻¹ is damped by Grimme's formula. All the methods share these terms.", "rates": "Transition-state theory from the free reactants over each saddle, with Eckart's tunnelling. That is in series with their meeting, as hard spheres 5 Å across, and with the products' parting, by detailed balance with such a meeting (or for a single product, with its falling apart at kT/h). They're forward rates, in the limit of high pressure, with any complex in a steady state. An error of 10 kJ/mol changes one eightfold at 300 °C. The shared entropies' error can be tenfold too, and isn't in the spread."}, "known_errors": ["Against measurements on small molecules, ωB97M-V missed three of our five marks. Its reaction enthalpies are off by 7 kJ/mol on average (8%) in 27 cases with no transition metal, which passed, and by 20 (24%) in 14 with one, which missed. Its 16 rates of abstraction are off threefold on average, which passed. Its 12 other rates are off twentyfold, and their changes between like cases by 106%, which missed. The worst are its only two of transition metals: Ti(NMe2)4 with NH3 is ten million times too slow, for no known reason, and Fe(CO)4 with H2, which changes spin, 20,000 times too fast. Its 20 activation energies are off by 7 kJ/mol (42%), which missed. In that order CCSD(T), which lacks that Ti case, is off by 6%, 16%, elevenfold, eightfold and 21%. Four more cases have no calculated rate. Nearly all the rates are of silanes and germanes, and none is of Mo, W, Ru, Rh or Ir, nor of an exchange between centres, a silylation, an addition to an oxo or a transfer of O.", "In 47 random cases with a rate, most of them small, a separate search from other random starts gave one over ten times higher in 1 (2%), by 300,000 times, and over ten times lower in 2.", "DFT refines only the potential's lowest saddle for a stage, unless that fails. ", "No site's model was checked against a measurement on a surface. So a small difference between two sites may be chance."], "molecules": {"HfI4": {"spin": "singlet", "reacting_bonds": ["Hf–I 2.64 Å, order 1.26"], "charges_e": ["Hf +0.39"], "dipole_D": 0.0, "symmetry_number": 12}, "B(OH)(OSiH3)2": {"spin": "singlet", "reacting_bonds": ["H–O 0.96 Å, order 0.91"], "dipole_D": 0.68, "symmetry_number": 1}, "Hf(OB(OSiH3)2)I3": {"spin": "singlet", "reacting_bonds": ["Hf–O 1.99 Å, order 0.97"], "charges_e": ["Hf +0.54"], "dipole_D": 4.18, "symmetry_number": 1}, "HI": {"spin": "singlet", "reacting_bonds": ["H–I 1.61 Å, order 0.99"], "dipole_D": 0.51, "symmetry_number": 1}}, "reaction_enthalpy_at_298_K_kJ_mol": {"ωB97M-V": -21.7, "PW6B95-D3(BJ)": -11.0, "PBE0-D3(BJ)": -5.0, "r²SCAN-D4": -10.3, "range": "16.7 kJ/mol, 139% of their mean size", "signs": "agree"}, "of_which_zero_point_kJ_mol": -14.6, "reaction_entropy_at_298_K_J_mol_K": -18.8, "ωB97M-V_reaction_free_energy_at_1_bar_kJ_mol": {"100 °C": -14.2, "200 °C": -11.6, "300 °C": -9.2, "400 °C": -6.7}, "paths": [{"whole_spin": "singlet", "tries": 224, "path": "The lowest found. A lower one may exist.", "stages": [{"imaginary_mode_cm-1": "729i", "enthalpy_over_the_free_reactants_at_298_K_kJ_mol": {"ωB97M-V": 1.9, "PW6B95-D3(BJ)": 2.9, "PBE0-D3(BJ)": 6.1, "r²SCAN-D4": 6.6, "range": "4.7 kJ/mol, of values near zero", "signs": "too near zero to tell"}, "of_which_zero_point_kJ_mol": -14.0, "entropy_at_298_K_J_mol_K": -182.1, "parting": ["Hf–I 3.04 Å, order 0.52", "H–O 1.46 Å, order 0.18"], "forming": ["Hf–O 2.14 Å, order 0.66", "H–I 1.74 Å, order 0.72"], "other_bonds_between_the_two": ["Hf–O 2.31 Å, order 0.31"], "charge_on_the_first_reactants_atoms_e": 0.02, "structure_Å": "Hf 0.00 0.00 0.00; I -1.75 -1.96 -0.46; I 2.08 -0.44 -1.66; I -1.24 2.01 -1.26; I 1.36 -1.78 2.05; O -0.51 0.63 1.98; H 0.21 -0.55 2.44; B 0.36 1.68 2.06; O 1.30 1.62 1.02; Si 2.57 2.62 0.49; H 2.62 3.76 1.43; H 2.24 3.05 -0.88; H 3.80 1.81 0.55; O 0.38 2.66 2.98; Si -0.69 2.91 4.24; H -0.71 1.71 5.11; H -2.04 3.17 3.69; H -0.18 4.08 4.98"}], "lowest_complexes_found": [{"what": "the reactants' complex", "enthalpy_over_the_free_reactants_at_298_K_kJ_mol": {"ωB97M-V": -62.5, "PW6B95-D3(BJ)": -62.1, "PBE0-D3(BJ)": -50.1, "r²SCAN-D4": -39.6, "range": "22.9 kJ/mol, 43% of their mean size", "signs": "agree"}, "entropy_at_298_K_J_mol_K": -181.1, "parting": ["Hf–I 2.80 Å, order 1.01", "H–O 0.97 Å, order 0.88"], "forming": ["Hf–O 2.36 Å, order 0.28", "H–I 3.40 Å, order 0.00"], "other_bonds_between_the_two": ["Hf–O 2.35 Å, order 0.27"], "charge_on_the_first_reactants_atoms_e": -0.25}]}], "rates": {"°C": [100, 200, 300, 400], "log10_rate_constant_cm3_per_molecule_and_s": {"ωB97M-V": [-16.3, -16.1, -16.0, -15.9], "PW6B95-D3(BJ)": [-16.3, -16.2, -16.1, -15.9], "PBE0-D3(BJ)": [-16.7, -16.5, -16.3, -16.2], "r²SCAN-D4": [-16.8, -16.6, -16.4, -16.2], "range": [0.5, 0.5, 0.4, 0.3]}, "ωB97M-V_log10_chance_per_collision": [-6.6, -6.5, -6.4, -6.4], "ωB97M-V_limited_at_300_°C_by": "a saddle", "ωB97M-V_tunnelling_factor_at_the_highest_saddle": [1.1, 1.1, 1.0, 1.0]}, "doubts": ["Some of these results are doubtful; see the notes after them."], "notes_on_the_results": {"doubts": ["In the product the new group has bent back and binds the metal again (Hf–O 2.34 Å, order 0.28), which lowers its enthalpy and entropy. A surface may not allow that, unless it's by a neighbouring group of the site itself.", "The highest saddle is also held by another of the model's groups (Hf–O 2.31 Å, order 0.31). Unless that is a neighbouring group of the site itself, a surface may not offer it, so the saddle may lie too low."]}, "run_times": ["search over shapes, conformers and spins, with the learned potential OrbMol-v2, 4 runs (2 to 16 atoms): 7 to 95 s each on 4 vCPUs (AMD EPYC, Intel Xeon).", "ωB97X-D3(BJ) relaxations and vibrations, and single points in four functionals, in PySCF, 2 runs (5 to 13 atoms): 308 to 347 s each on 8 vCPUs (AMD EPYC).", "ωB97X-D3(BJ) relaxations and vibrations, and single points in four functionals, in PySCF (16 atoms): 2,360 s on 16 vCPUs (AMD EPYC).", "ωB97X-D3(BJ) relaxations and vibrations, and single points in four functionals, in PySCF (2 atoms): 11 s on 4 vCPUs (AMD EPYC).", "search for a reaction's path, with the learned potential OrbMol-v2, 2 runs (18 atoms): 312 to 446 s each on 16 vCPUs (AMD EPYC, Intel Xeon).", "ωB97X-D3(BJ) saddle search and vibrations, and single points in four functionals, in PySCF (18 atoms): 4,584 s on 32 vCPUs (Intel Xeon).", "ωB97X-D3(BJ) relaxation of a complex, its vibrations, and single points in four functionals, in PySCF (18 atoms): 3,087 s on 32 vCPUs (Intel Xeon)."]}